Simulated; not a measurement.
{"property": "local vibrational modes of a defect", "host": "bixbyite Sc₂O₃", "formula": "Sc2O3", "defect": "Al on a site of Sc paired with Zr on a site of Sc", "symbol": "Al_Sc–Zr_Sc", "charge": "-1", "space_group_of_the_host": "Ia-3", "series": ["Local modes of Al on a site of Sc paired with another defect, in bixbyite Sc₂O₃", "Local modes of Al_Sc–Zr_Sc in bixbyite Sc₂O₃, by charge", "Local modes of Al_Sc–Zr_Sc(-1) across hosts"], "method": "Every value is calculated by DFT, and not measured, in the plane-wave PAW program VASP 6.6.1, and is in the meta-GGA r²SCAN unless it's under another method's name. The cell has 160 sites, on the lattice of r²SCAN in our DFT code, with one mean-value k-point, a cutoff of 500 eV and the PAW files Al, O_GW_new, Sc_sv_GW and Zr_sv_GW. Its charge has a uniform background, and its forces no correction for that. Each run began with a rough one in PBEsol, from neutral atoms, whose mismatch in charge can set off a BRMIX warning there. The form and spin that it starts from were the lowest at this charge in HSE06, in a search of many sites, shapes and spins in our DFT code, on an earlier build, in which this charge is stable for some Fermi levels. That leaves out states whose carrier spreads into the host's bands. Such a search misses a lower form in about 4% of cases. r²SCAN relaxed that start, and moved the light atom (Al#1) by ±0.02 Å along three axes. The other force constants began as the perfect supercell's in r²SCAN, with guessed springs for new bonds. Those that a local mode needs were then calculated, by further moves along it, until at least 95% of it lay along calculated moves. That analysis is by our own code. To compare methods, r²SCAN, the screened hybrid HSE06 and the GGAs PBEsol and RPBE were each set to relax the defect in a cell of 80 sites with one k-point, and to move one light atom there along its stiffest axis. All keep that one lattice. Each method's own would change its values. There is no dispersion term, spin–orbit coupling, temperature or zero-point expansion of the lattice.", "lab_check": "For modes of heavier atoms, r²SCAN passed a check against 45 measured lines in semiconductors, with none in an oxide. It found no mode for one. Its harmonic values of the rest were 2.0% off on average and 9% at worst, and its changes between defects in one host were 8% off, with the right sign in 269 of the 270 that were over 3%. HSE06 was about 2% off, and PBEsol and RPBE 3 to 4% too low. Over both H and heavier atoms, 45 isotope shifts were 4.6% off. Most of the measured lines were read in abstracts, reviews and tables, and no mode in a gap of the host's bands was among them.", "known_error": "Most defects' modes in such crystals differ by under 3% between this cell and a smaller one. But among those for which the smaller was given up, as here, they differed by up to 15%, and no cell larger than this one was tried. Harder PAW files at 950 eV changed 115 defects' modes by 0.5% on average and 7% at most. Moving every atom changed three defects' by at most 0.2%. A mode near a band's edge can count as local in one cell and not in another, and one can be missed if it's weakly localised, above all in a gap, or if it lies mostly on a displaced neighbour. Under 1,000 cm⁻¹ HSE06's values, which come from its forces, are now and then rough. ", "definitions": "A local mode here lies outside the perfect crystal's phonon bands (over 1% above their top, or in a gap and 2.5% clear of them), and has at least 30% of its kinetic energy on the light atoms and their neighbours. The defect's other atoms may have modes of their own, which are given apart, and only where they were calculated and lie over 2% above the bands. The point group is that of the atoms within about 3 Å of the defect, to 0.05 Å. Modes that it makes degenerate are given as one, at their mean, since the cell's shape and its k-points can split them, and can lower the point group too. Wavenumbers are harmonic unless they're called anharmonic, and are for each element's commonest isotope. Whether a mode shows in infrared absorption or Raman scattering isn't calculated. A light atom's force constants and own wavenumbers are with every other atom held, along its three principal axes, and aren't lines of a spectrum. Its quartiles are those of the wavenumbers among which its kinetic energy along that axis is shared once all atoms move. Inside the host's bands these are rough, since they rest mostly on the perfect crystal's force constants, and are no sharp lines. A small v is a vacancy.", "notes": ["A smaller cell, of 80 sites, was tried first and given up. A light atom's bond came out 1.1% off the search's."], "structure_in_r²SCAN": {"shape": "One Al lies on a 6-fold site of Sc, with 6 O at 1.90 to 2.00 Å. One Zr lies on a 6-fold site of Sc, with 6 O at 2.07 to 2.35 Å. Those two atoms are 3.20 Å apart.", "point_group": "C1", "atoms_Å": {"Al#1": "0.000 0.000 0.000", "O#2": "-0.767 1.214 1.240", "O#3": "0.792 -1.253 -1.233", "O#4": "1.216 -0.815 1.298", "O#5": "1.278 1.274 -0.845", "O#6": "-1.263 0.889 -1.260", "O#7": "-1.333 -1.232 0.839", "Zr#8": "-2.320 2.196 0.189"}, "largest_force_left_eV/Å": 0.006}, "electrons_in_r²SCAN": {"net_spin_μB": 0, "least_gap_within_one_spin_at_the_k_point_eV": 0.85, "energies_of_other_net_spins_above_it_unrelaxed_with_80_sites_and_one_k_point_eV": {"2 μB": 0.65}}, "top_of_the_host's_phonon_bands_in_r²SCAN": "703 cm⁻¹, from the force constants of a perfect cell of 160 sites. Those lack the long-range field of the longest longitudinal optical waves, which may lie higher, or in a gap. Without that field a gap among the optical bands can also close, and a mode in it then isn't listed.", "local_modes": "In r²SCAN none was found about Al#1, whose motion is shared among the host's own modes, or only weakly localised.", "light_atoms_in_r²SCAN": [{"atom": "Al#1", "neighbours_Å": {"O#2": 1.897, "O#3": 1.928, "O#4": 1.956, "O#5": 1.992, "O#6": 1.994, "O#7": 2.0}, "principal_axes": [{"axis": "-0.55 0.65 0.52", "force_constant_eV/Å²": 19.1, "own_wavenumber_cm⁻¹": 439, "quartiles_cm⁻¹": [340, 450, 470]}, {"axis": "0.20 -0.50 0.84", "force_constant_eV/Å²": 13.4, "own_wavenumber_cm⁻¹": 368, "quartiles_cm⁻¹": [270, 330, 420]}, {"axis": "0.81 0.57 0.15", "force_constant_eV/Å²": 10.8, "own_wavenumber_cm⁻¹": 330, "quartiles_cm⁻¹": [220, 270, 370]}]}], "own_wavenumber_of_Al#1_along_its_stiffest_axis": {"by_method_with_80_sites_and_one_k_point_cm⁻¹": {"r²SCAN": 435, "HSE06": 433, "PBEsol": 419, "RPBE": 429}, "methods'_range_as_%_of_their_mean": 3.8}, "bonds_by_method_with_80_sites_and_one_k_point_Å": {"mean from Al#1 to O#2, O#3 and O#4": {"r²SCAN": 1.928, "HSE06": 1.929, "PBEsol": 1.937, "RPBE": 1.933}}, "host_crystal": {"primitive_cell_Å": ["4.9169 4.9169 4.9169", "4.9169 -4.9169 -4.9169", "-4.9169 4.9169 -4.9169"], "supercell_matrices": {"160 sites": [[1, 2, 1], [-2, -1, -1], [-1, 0, 1]], "80 sites": [[1, 0, 1], [0, 1, 1], [-1, -1, 0]]}}, "run_times": ["r²SCAN relaxation, force constants and local modes, in VASP, in the small cell (80 atoms): 1,586 s on 16 vCPUs (Intel Xeon).", "r²SCAN relaxation, force constants and local modes, in VASP, in the main cell (160 atoms): 6,861 s on 16 vCPUs (AMD EPYC).", "r²SCAN relaxation and displacements, in VASP, in the small cell (80 atoms): 1,075 s on 16 vCPUs (AMD EPYC).", "HSE06 relaxation and displacements, in VASP, in the small cell (80 atoms): 2,396 s on 32 vCPUs (AMD EPYC).", "PBEsol relaxation and displacements, in VASP, in the small cell (80 atoms): 837 s on 16 vCPUs (AMD EPYC).", "RPBE relaxation and displacements, in VASP, in the small cell (80 atoms): 461 s on 16 vCPUs (Intel Xeon).", "r²SCAN single point at another spin, in VASP, in the small cell (80 atoms): 429 s on 16 vCPUs (AMD EPYC)."]}